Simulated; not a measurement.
{"property": "ideal shear strength", "host": "CdTe", "host_structure": "zinc-blende", "load": "shear on (1 1 0) along [0 0 1]", "series": ["Ideal strengths of zinc-blende CdTe", "The ideal strength of zinc-blende crystals in shear on (1 1 0) along [0 0 1]"], "definition": "The crystal's (1 1 0) planes, whose normal is z, are sheared evenly towards [0 0 1], which is x, with its atoms and the other five stresses relaxed. The ideal strength is the first peak of the true stress against the engineering strain, along a path that keeps the cell's periodicity and the symmetry that the load leaves. It is an upper bound for a crystal with no defects, and real ones usually fail far below it.", "method": "r²SCAN, PBEsol and RPBE each relaxed the crystal and followed its own path, in VASP 6.6.1 (a patched build), in a cell of 2 atoms with 3,456 k-points and Gaussian smearing of 0.1 eV. All values are from plane waves to 600 eV and the PAW datasets Cd_GW and Te (but Te_GW in HSE06). Stresses were corrected for the basis's Pulay stress. An optimiser of ours relaxed whatever the load's symmetry leaves free, until what was left should change the stress by about 1% or 0.02 GPa, though a point, even the peak, can be some 6% high where the crystal is about to give way. The highest point was then nudged, within that symmetry, and relaxed again more tightly. A fall of under 2% or 0.03 GPa isn't counted as a peak. The peak is the highest calculated point, so its strain can be off by half a step, and its stress can be about 2% low. HSE06 is a single point at r²SCAN's peak, on 108 k-points. Its stress is the slope of its energy along that path, with r²SCAN's change to the finer mesh added, so it only estimates its own peak. The runs had no spin, and at the highest stress a start from parallel moments found no lower state. r²SCAN's path was tested near its highest stress, and further back if it was unstable there. The test took the phonons by finite displacements (Phonopy), at the 16 wavevectors of a supercell of 32 atoms with 32 k-points, and long waves in every direction from the elastic constants under that stress. It misses instabilities at other wavevectors, and any that has healed by that strain. Wavevectors are in the conventional cell's reciprocal vectors. Gaps are those on the k-mesh. There is no spin–orbit coupling, zero-point motion or temperature.", "known_errors": "On the cases calculated so far, the main method missed its check against published measurements, most of them taken from abstracts or at second hand: a crystal's lowest limit in shear differed from the stress at an indenter's first pop-in by 38% (1.9 GPa) at the median of 22 crystals, and was the higher in 12, and the order was right in 83% of the pairs whose measurements differ by over 30%. In a sample of cases, a finer k-mesh with less smearing moved most peaks by under 1%, but several metals' by up to 7%. Where a curve pauses, the mesh can also decide whether that pause counts as the first peak, and so change the value severalfold. Single points in a second code, our DFT code, on the same structures gave most peak stresses within 2%, and all over 1 GPa within 6%. Where PBEsol's peak was estimated in the same way as HSE06's, as a test, it missed that functional's own by 1% at the median, but by over 10% in a few cases.", "peak_stress_GPa": {"r2SCAN": 5.0, "PBEsol": 4.73, "RPBE": 4.62, "HSE06": 5.47}, "agreement": "The methods span 0.85 GPa, or 17% of their mean size.", "strain_at_the_peak_percent": {"r2SCAN": 25.4, "PBEsol": 24.5, "RPBE": 28.0}, "how_the_path_ends": {"r2SCAN": "The stress falls steeply or the crystal gives way between the peak and a strain of 25.8%.", "PBEsol and RPBE": "The stress passes through a smooth peak."}, "earlier_instability": "In r²SCAN no tested phonon or long wave is clearly unstable at a strain of 24.5%, where the stress is 99% of its highest.", "peak_stress_over_modulus_under_this_load_r2SCAN": 0.25, "unstrained_crystal": {"space_group": "F-43m (216)", "conventional_cell_to_which_the_indices_refer": {"r2SCAN": {"a_ang": 6.554}, "PBEsol": {"a_ang": 6.489}, "RPBE": {"a_ang": 6.717}}, "modulus_under_this_load_from_the_elastic_constants_r2SCAN_GPa": 20.0, "the_same_from_a_parabola_through_the_path's_first_three_points_r2SCAN_GPa": 20.0, "structure_r2SCAN": {"cell_ang": [[3.277, -2.317, 2.317], [3.277, 2.317, 2.317], [0.0, 0.0, 4.634]], "atoms_ang": ["Cd 0.000 0.000 0.000", "Te 1.638 0.000 2.317"]}}, "path_r2SCAN": {"columns": ["strain_percent", "stress_GPa", "energy_meV_per_atom", "volume_change_percent", "strain_along_z_percent", "the_Cd–Te_bond_that_stretches_most_ang", "gap_eV"], "rows": ["0.0 | 0.0 | 0.0 | 0.0 | 0.0 | 2.838 | 1.16", "1.4 | 0.28 | 0.4 | 0.0 | 0.0 | 2.842 | 1.12", "3.5 | 0.7 | 2.7 | 0.0 | 0.0 | 2.848 | 1.06", "7.0 | 1.41 | 10.8 | -0.1 | 0.0 | 2.86 | 0.96", "10.5 | 2.12 | 24.5 | -0.3 | 0.1 | 2.872 | 0.84", "14.0 | 2.83 | 44.0 | -0.6 | 0.1 | 2.885 | 0.71", "17.5 | 3.55 | 69.8 | -1.0 | 0.4 | 2.898 | 0.58", "21.0 | 4.29 | 103.3 | -1.4 | 1.0 | 2.911 | 0.46", "24.5 | 4.98 | 150.5 | -2.4 | 3.0 | 2.921 | 0.3", "25.4 | 5.0 | 169.8 | -3.4 | 4.3 | 2.917 | 0.24", "25.8 | 1.2 | 167.3 | -12.4 | -2.3 | 2.85 | 0.0"]}, "tests_of_stability_r2SCAN": {"columns": ["strain_percent", "lowest_phonon", "stiffness_of_the_softest_long_wave_GPa"], "rows": ["24.5 | 0.75 THz at q = (0, 0.5, -0.5) | 0.3"]}, "path_PBEsol_strain_percent_and_stress_GPa": "0.0 0.0; 1.4 0.28; 3.5 0.7; 7.0 1.39; 10.5 2.09; 14.0 2.79; 17.5 3.49; 21.0 4.17; 24.5 4.73; 25.4 4.72", "path_RPBE_strain_percent_and_stress_GPa": "0.0 0.0; 1.4 0.25; 3.5 0.62; 7.0 1.23; 10.5 1.85; 14.0 2.46; 17.5 3.06; 21.0 3.65; 24.5 4.22; 26.2 4.47; 28.0 4.62; 28.9 4.52; 29.8 1.02; 31.5 1.03", "at_the_highest_stress_r2SCAN": {"space_group": "Cm (8)", "stresses_xx_yy_zz_yz_xz_xy_GPa_tension_positive": [0.0, 0.0, 0.01, 0.0, 5.0, 0.0], "bonds_in_the_cell_with_their_lengths_unstrained_and_here_ang": ["1 Cd–Te: 2.84 to 2.92", "2 Cd–Te: 2.84 to 2.88", "1 Cd–Te: 2.84 to 2.84"], "structure": {"cell_ang": [[3.408, -2.495, 2.416], [3.408, 2.495, 2.416], [1.176, 0.0, 4.832]], "atoms_ang": ["Cd -0.007 0.000 0.151", "Te 2.005 0.000 2.265"]}}, "gaps_there_on_HSE06's_mesh_eV": {"HSE06": 0.45, "r2SCAN": 0.32}, "run_times": ["r²SCAN relaxation of the crystal, in VASP (2 atoms): 207 s on 16 vCPUs (AMD EPYC).", "r²SCAN relaxations along the path, in VASP, 5 runs (2 atoms): 717 to 4,581 s each on 16 vCPUs (AMD EPYC, Intel Xeon).", "r²SCAN single point at the peak, and a trial of moments, in VASP (2 atoms): 785 s on 16 vCPUs (AMD EPYC).", "HSE06 single point at the peak, in VASP (2 atoms): 318 s on 32 vCPUs (Intel Xeon).", "r²SCAN single point at the peak, in VASP (2 atoms): 17 s on 16 vCPUs (AMD EPYC).", "r²SCAN phonons and stiffness of the unstrained crystal, in VASP (32 atoms): 2,375 s on 32 vCPUs (AMD EPYC).", "r²SCAN phonons and stiffness of the strained crystal, in VASP (32 atoms): 3,803 s on 32 vCPUs (AMD EPYC).", "PBEsol relaxation of the crystal, in VASP (2 atoms): 34 s on 16 vCPUs (AMD EPYC).", "PBEsol relaxations along the path, in VASP, 2 runs (2 atoms): 754 to 1,263 s each on 16 vCPUs (AMD EPYC).", "RPBE relaxation of the crystal, in VASP (2 atoms): 53 s on 16 vCPUs (AMD EPYC).", "RPBE relaxations along the path, in VASP, 2 runs (2 atoms): 1,078 to 1,725 s each on 16 vCPUs (AMD EPYC, Intel Xeon)."]}